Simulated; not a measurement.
{"title": "Diffusion of Li through NbC, as an interstitial", "series": ["Guests in NbC, between the sites", "Li in conducting carbides, between the sites"], "method": "Plane-wave PAW DFT in our DFT code, in a neutral periodic cell of the ideal crystal, of fixed size, at 0 K, with no zero-point energy or spin–orbit coupling. The learned potential PET-OMat-S 1.0 proposed starting structures, and gives none of the values. r²SCAN relaxed them with quicker settings: a 2×2×2 k-mesh, a smearing of 0.2 eV, coarser grids, larger cores for a host's late metals, and plane waves that fade out around 390 eV. r²SCAN's energies are single points at those structures, on a 5×5×5 mesh (interpolated from a coarser one) with that cutoff at 390 eV and a search for lower electronic and magnetic states, and are extrapolated from a smearing of 0.1 eV to none. PBEsol, RPBE and optB86b-vdW gave single points on the coarse mesh, with spin only where r²SCAN has moments and with those structures stretched to each one's own lattice, and take r²SCAN's correction for the mesh.", "search": "The potential found 5 forms and tried 16 paths between them. r²SCAN then made 9 relaxations, screened the saddles that could matter by single points, and made 1 climbing-image elastic band, from bent starts. No saddle's vibrations were calculated. The search lets the guest push out a host atom that stays near, but adds no other defect to the ideal crystal. This is diffusion through the perfect lattice, while in a real film grain boundaries are often much faster.", "definitions": "The migration barrier is the highest saddle of the lowest path found on which the guest can travel without end, over the defect's lowest form. The highest saddle over the guest's own element is the solution energy plus the barrier. The guest comes from body-centred cubic Li. The host's formation energy takes its carbon from diamond. A relaxation volume is by how much the defect would swell a free crystal, and directions are on the conventional cell's three axes.", "known_errors": "Interstitials' barriers in compounds haven't been checked against measurements. In tests, a final mesh 1.6 times as dense moved 9 barriers by 0.01 eV on average (0.4% of their size, and 0.03 eV at most), and 21 vacancies' formation energies by 0.03 eV on average (1.4% of their size, and 0.13 eV at most). Cells of twice the size moved 14 barriers by 0.09 eV on average (3.0% of their size, and 0.39 eV at most), and 12 vacancies' formation energies by 0.07 eV on average (2.3% of their size, and 0.29 eV at most). VASP in our DFT code's place moved 7 barriers by 0.01 eV on average (0.3% of their size, and 0.02 eV at most), and 4 vacancies' formation energies by 0.01 eV on average (0.3% of their size, and 0.02 eV at most). The search can miss a lower path or form. Of 53 routes that a test searched again, twice as hard and with other potentials, 4 ended with a saddle or a resting form over 0.1 eV lower, and 2 with one that much higher, by up to 23% of the barrier. ", "host": {"name": "NbC", "structure": "rock salt", "space_group": "Fm-3m (225)", "r²SCAN lattice constants, Å": [4.482, 4.482, 4.482], "r²SCAN bulk modulus, GPa": 311, "supercell": "128 sites, at least 12.68 Å from their images", "formation energy, eV per atom": {"r²SCAN": -0.69, "PBEsol": -0.63, "RPBE": -0.61, "optB86b-vdW": -0.65}, "r²SCAN mean Bader charges, e": {"Nb": 1.85, "C": -1.85}, "r²SCAN chemical potentials, in eV from the pure elements'": {"Nb-rich (where C vacancies cost nothing)": {"Nb": -1.32, "C": -0.06}, "C-rich": {"Nb": -1.38, "C": 0.0}}}, "values": {"migration barrier, eV": {"r²SCAN": 1.65, "PBEsol": 1.72, "RPBE": 1.58, "optB86b-vdW": 1.67}, "solution energy, eV": {"r²SCAN": 3.79, "PBEsol": 3.89, "RPBE": 3.89, "optB86b-vdW": 3.82}, "highest saddle over the guest's own element, eV": {"r²SCAN": 5.44, "PBEsol": 5.61, "RPBE": 5.47, "optB86b-vdW": 5.49}, "directions": "That barrier is for travel in all three dimensions.", "agreement": "r²SCAN, PBEsol, RPBE and optB86b-vdW put the migration barrier from 1.58 to 1.72 eV, a spread of 8% of r²SCAN's value."}, "rates": {"about": "Each is log₁₀ of a rate in s⁻¹, as ν exp(−E/kT) with that functional's energy. ν is 15 THz, the frequency in a sine-shaped well of the limiting hop's r²SCAN height, length and mass. That leaves out the entropy and the number of equivalent hops, which can add two or more decades, and an error of 0.1 eV is 0.75 decades at 400 °C.", "one interstitial's passages over the highest saddle": {"100 °C": {"r²SCAN": -9.1, "PBEsol": -10.0, "RPBE": -8.2, "optB86b-vdW": -9.4}, "400 °C": {"r²SCAN": 0.9, "PBEsol": 0.3, "RPBE": 1.4, "optB86b-vdW": 0.7}, "800 °C": {"r²SCAN": 5.5, "PBEsol": 5.1, "RPBE": 5.8, "optB86b-vdW": 5.3}}}, "the lowest form, in r²SCAN": {"form": "The guest lies off the sites, 1.92 Å from the nearest.", "guest's nearest atoms' distances, Å": {"C": [1.92, 1.94, 1.94, 1.94], "Nb": [2.19, 2.19, 2.19, 2.2]}, "guest's Bader charge, e": 0.76, "guest's Bader volume, Å³": 2.0, "guest's moment, μB": 0.0, "relaxation volume, Å³": 8.2, "atoms around the guest (x y z from it, Å)": "C -1.11 -1.11 -1.11; C -1.11 1.13 1.13; C 1.13 -1.11 1.13; C 1.13 1.13 -1.11; Nb 1.28 -1.26 -1.26; Nb -1.26 -1.26 1.28; Nb -1.26 1.28 -1.26; Nb 1.27 1.27 1.27"}, "the highest saddle, in r²SCAN": {"on a hop in which": "the guest moves 2.26 Å", "guest's nearest atoms' distances, Å": {"C": [1.76, 1.76], "Nb": [2.02, 2.03]}, "guest's Bader charge, e": 0.77, "guest's Bader volume, Å³": 2.1, "guest's moment, μB": 0.0, "relaxation volume, Å³": 10.4, "atoms around the guest (x y z from it, Å)": "C 1.25 -1.24 0.00; C -1.24 1.25 0.00; Nb -1.43 -1.43 0.01; Nb 1.43 1.44 -0.01; C -1.13 -1.13 -2.19; C -1.13 -1.13 2.20; C 1.14 1.14 2.19; C 1.14 1.14 -2.20; Nb 1.14 -1.14 2.21; Nb -1.14 1.14 2.21; Nb 1.15 -1.13 -2.21; Nb -1.14 1.15 -2.21"}, "path": {"about": "Energies here are r²SCAN's with the quicker settings, over form A, which is the lowest with the final ones. These hops can be repeated without end, and each round advances the guest by 2.24 Å along [0 0 1] on average.", "forms": {"A": {"energy, eV": 0.0, "form": "The guest lies off the sites, 1.92 Å from the nearest."}}, "hops": [{"from": "A", "to": "A", "in which": "the guest moves 2.26 Å", "top, eV": 1.73}]}, "notes_on_the_results": {"doubts": ["In PBEsol and RPBE, unlike r²SCAN, this ideal crystal would gain by forming vacancies or its elements at any chemical potentials, so they have no values at the limits. In PBEsol that may come only from a slight distortion of the perfect supercell."]}, "run_times": ["r²SCAN relaxation of the perfect supercell, in our DFT code (128 atoms): 99 s on 16 vCPUs (AMD EPYC).", "r²SCAN single points at the full cutoff, on the fine mesh with a search for lower electronic states, and on the coarse mesh, in our DFT code (128 atoms): 658 s on 16 vCPUs (AMD EPYC).", "single points in PBEsol, RPBE, optB86b-vdW, in our DFT code (128 atoms): 96 s on 8 vCPUs (AMD EPYC).", "relaxations of a reference crystal or molecule in each functional, in our DFT code, 8 runs (1 to 8 atoms): 4 to 13 s each on 8 vCPUs (AMD EPYC).", "a search for forms and paths with the learned potential PET-OMat-S 1.0, which only proposes structures (129 atoms): 311 s on 8 vCPUs (Intel Xeon).", "a stretch of the search for the lowest path, which is many r²SCAN relaxations and elastic bands, in our DFT code (129 atoms): 54 s on one H100.", "r²SCAN single points at the full cutoff, on the fine mesh with a search for lower electronic states, and on the coarse mesh, in our DFT code, 2 runs (129 atoms): 28 to 30 s each on one H100.", "single points in PBEsol, RPBE, optB86b-vdW, in our DFT code (129 atoms): 14 s on one H100."]}